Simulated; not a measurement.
{"material": "F-43m GaN(110) on Fm-3m PbS(100)", "family": "junctions of semiconductors and insulators", "design": {"substrate": "PbS", "film": "GaN F-43m", "fit": 1}, "method": "One abrupt interface between two stoichiometric slabs in vacuum, at 0 K, with the film strained to the substrate. Indices are on the axes of each space group's standard setting. Each crystal was relaxed beforehand in r²SCAN+rVV10 in VASP. The learned potential PET-MAD ranked its faces and endings, and with D3 chose the arrangement, and but for magnetic metals and some other magnets set the film's thinning and inner displacements and each slab's far face, which DFT holds as they are. r²SCAN+rVV10 in our DFT code (PAW, 480 eV, dipole correction) relaxed up to 6 Å on each side of the interface, and the same atoms of each slab alone, for up to three pairs of endings. The values are those of the pair with the highest work of separation less the cost of its two cuts, which is the potential's less what the bare slabs gain in DFT. Band edges are those of the unstrained bulk crystals in HSE06, plus any spin–orbit shift, lined up by the atoms' potentials in each slab's middle, and followed to the interface along any field there. The spin–orbit shifts of PbS are HSE06's own, on that build. They're how far the whole zone's edges move, against the mean potential, when the coupling is turned on. The spin–orbit shifts of GaN are from r²SCAN in VASP.", "check_against_measurements": {"summary": "The valence offsets were compared with published measurements on 103 pairs, whatever face was measured, and the conduction offsets on 40, many of them derived from measured gaps. They were 0.91 and 0.93 eV off (root mean square). Half of the valence offsets were within 0.38 eV, but 19 missed by over 1 eV, and the worst by 3.9 eV. Sorted afterwards, those with a face that is said to be made neutral by a partly filled plane, or with a warning of a field, did no better than predicting no change, and those with a gap of over 6 eV were about 1.2 eV off. The work and the dipole are unchecked. About a fifth of the library was added after this comparison: most of its magnets, ordered alloys and semimetals, every crystal of over 24 atoms, and those with Pr, Nd or a noble gas.", "properties": {"valence offset": {"bar": "missed, with a mean error in a change of 0.92 eV, against a bar of 0.35 and 1.76 for predicting no change", "least_change_taken_as_resolved": "0.95 eV"}, "conduction offset": {"bar": "missed, with a mean error in a change of 0.70 eV, against a bar of 0.35 and 1.42 for predicting no change", "least_change_taken_as_resolved": "0.95 eV"}}}, "known_limit": "Our DFT code often warns that a k-mesh, which is shifted off Γ, lacks the crystal's symmetry. For 107 bulk crystals with that warning, the HSE06 gaps were within 0.1 eV of VASP's. Its effect on the slabs is untested.", "warnings": ["Nothing tests how far the two crystals would react in time, or whether this interface could be grown. Other faces, endings or oxygen contents can give very different values."], "caution": "Some of these results are doubtful; see the notes after them.", "substrate": {"formula": "PbS", "space_group": "Fm-3m", "lattice_lengths_A": [5.944, 5.944, 5.944], "face": "(100)", "cells_in_the_ending": 1, "outer_planes_before_relaxing": "PbS, PbS at 3.0 Å", "on_the_relaxed_bare_face": "each element's outermost atom lies at a depth of 0.0 Å for Pb and 0.0 Å for S", "hse06_gap_eV": 0.3, "r2scan_rvv10_gap_without_spin_orbit_coupling_eV": 0.59, "spin_orbit_coupling_included": true, "bare_ionisation_energy_eV": 4.41, "bare_electron_affinity_eV": 4.1}, "film": {"formula": "GaN", "space_group": "F-43m", "lattice_lengths_A": [4.497, 4.497, 4.497], "face": "(110)", "cells_in_the_ending": 1, "outer_planes_before_relaxing": "GaN, GaN at 1.6 Å", "on_the_relaxed_bare_face": "each element's outermost atom lies at a depth of 0.0 Å for N and 0.2 Å for Ga", "note": "The lattice lengths are the unstrained crystal's, and the bare levels the strained film's.", "hse06_gap_eV": 3.0, "r2scan_rvv10_gap_without_spin_orbit_coupling_eV": 2.14, "spin_orbit_coupling_included": true, "bare_ionisation_energy_eV": 6.73, "bare_electron_affinity_eV": 3.73}, "fit": "6 cells of GaN(110) on 5 of PbS(100), with [1-10] along [01-3], in 88.3 Å² and 224 atoms; the film is strained by +4.5% and −1.5% in the plane and −1.3% along its normal", "values": {"valence_offset_eV": -1.44, "conduction_offset_eV": 1.26, "work_of_separation_J_per_m2": 0.87, "shortest_distance_across_A": 2.3, "interface_dipole_eV": 0.89, "alignment": "straddling (type I), with the lower conduction edge in PbS and the higher valence edge in PbS"}, "standard_errors": {}, "definitions": {"valence_offset_eV": "The film's valence edge less the substrate's.", "conduction_offset_eV": "The film's conduction edge less the substrate's.", "work_of_separation_J_per_m2": "The energy to part the interface into two relaxed slabs, with the film still strained.", "shortest_distance_across_A": "The shortest distance between an atom of the substrate and one of the film.", "interface_dipole_eV": "How far joining raises the film's levels against the substrate's, from where a common vacuum level puts them."}, "search": ["the learned potential PET-MAD, with D3's dispersion, relaxed 32 placings, and has a work of separation of 0.86 J/m² for this one", "PbS ends, before relaxing and in one cell of its face, in PbS, PbS at 3.0 Å", "GaN ends, before relaxing and in one cell of its face, in GaN, GaN at 1.6 Å"], "other_endings": [], "bonding": "shortest distance across 2.30 Å (Ga–S, the film's atom first); contacts within 1.17 times their covalent radii and 0.7 Å of both atoms' shortest: Ga–S 3.4 per nm² at 2.30–2.36 Å, N–Pb 4.5 per nm² at 2.43–2.51 Å, Ga–Pb 2.3 per nm² at 2.99–3.06 Å", "structure": {"cell_A": [[4.203, 8.407, 0.0], [-8.407, 4.203, 0.0], [0.0, 0.0, 53.76]], "symbols": "Pb S Pb S Pb S Pb S Pb S Pb S Pb S Pb S Pb S Pb S Pb S Pb S Pb S Pb S Pb S Pb S Pb S Pb S Pb S Pb S Pb S Pb S Pb S Pb S Pb S Pb S Pb S Pb S Pb S Pb S Pb S Pb S Pb S Pb S Pb S Pb S Pb S Pb S Pb S Pb S Ga N Ga N Ga N Ga N Ga N Ga N Ga N Ga N Ga N Ga N Ga N Ga N Ga N Ga N Ga N Ga N Ga N Ga N Ga N Ga N Ga N Ga N Ga N Ga N Ga N Ga N Ga N Ga N Ga N Ga N Ga N Ga N Ga N Ga N Ga N Ga N Ga N Ga N Ga N Ga N Ga N Ga N Ga N Ga N Ga N Ga N Ga N Ga N Ga N Ga N Ga N Ga N Ga N Ga N Ga N Ga N Ga N Ga N Ga N Ga N Ga N Ga N Ga N Ga N Ga N Ga N Ga N Ga N Ga N Ga N Ga N Ga N", "substrate_atoms": 80, "positions_from_the_learned_potential_A": [[-2.1, 6.31, 6.59], [-4.2, 4.21, 6.64], [-4.2, 4.2, 9.41], [-2.1, 6.3, 9.37], [-2.1, 6.3, 12.52], [-4.2, 4.2, 12.52], [-4.2, 4.2, 15.49], [-2.1, 6.3, 15.49], [-2.1, 6.3, 18.47], [-4.2, 4.2, 18.47], [-4.2, 4.2, 21.44], [-2.1, 6.3, 21.44], [-2.14, 6.32, 24.34], [-4.23, 4.24, 24.37], [-4.85, 5.22, 28.39], [-2.44, 6.82, 27.76], [-2.1, 10.51, 6.59], [-4.2, 8.41, 6.64], [-4.2, 8.4, 9.41], [-2.1, 10.51, 9.37], [-2.1, 10.51, 12.52], [-4.2, 8.41, 12.52], [-4.2, 8.41, 15.49], [-2.1, 10.51, 15.49], [-2.1, 10.51, 18.47], [-4.2, 8.41, 18.47], [-4.2, 8.41, 21.44], [-2.1, 10.51, 21.44], [-1.95, 10.52, 24.32], [-4.22, 8.43, 24.28], [-3.48, 9.34, 27.65], [-1.06, 10.45, 27.93], [-6.3, 6.31, 6.59], [-8.4, 4.21, 6.64], [-4.2, 12.61, 9.41], [-6.3, 6.3, 9.37], [-6.3, 6.3, 12.52], [0.0, 0.0, 12.52], [0.0, 0.0, 15.49], [-6.3, 6.3, 15.49], [-6.3, 6.3, 18.47], [0.0, 0.0, 18.47], [0.0, 0.0, 21.44], [-6.3, 6.3, 21.44], [-6.27, 6.36, 24.39], [-4.17, 12.59, 24.32], [-8.38, 4.2, 27.04], [-6.91, 6.36, 27.27], [2.11, 6.31, 6.59], [0.01, 4.21, 6.64], [0.0, 4.2, 9.41], [2.11, 6.3, 9.37], [2.1, 6.3, 12.52], [0.0, 4.2, 12.52], [0.0, 4.2, 15.49], [2.1, 6.3, 15.49], [2.1, 6.3, 18.47], [0.0, 4.2, 18.47], [0.0, 4.2, 21.44], [2.1, 6.3, 21.44], [2.07, 6.15, 24.34], [-0.03, 4.27, 24.32], [-0.61, 4.36, 27.72], [1.86, 5.54, 27.9], [-2.1, 2.1, 6.59], [0.01, 8.41, 6.64], [0.0, 8.4, 9.41], [-2.1, 2.1, 9.37], [-2.1, 2.1, 12.52], [0.0, 8.41, 12.52], [0.0, 8.41, 15.49], [-2.1, 2.1, 15.49], [-2.1, 2.1, 18.47], [0.0, 8.41, 18.47], [0.0, 8.41, 21.44], [-2.1, 2.1, 21.44], [-2.15, 2.1, 24.46], [-0.03, 8.4, 24.25], [0.39, 8.03, 27.47], [-1.93, 1.64, 27.16], [1.41, 7.16, 46.93], [1.54, 5.35, 47.17], [-0.17, 9.71, 45.67], [0.16, 7.8, 45.62], [1.22, 7.26, 44.02], [2.97, 8.14, 44.05], [-0.19, 9.72, 42.48], [0.16, 7.79, 42.48], [1.21, 7.27, 40.91], [2.97, 8.14, 40.91], [-1.59, 6.92, 39.35], [0.16, 7.79, 39.35], [1.21, 7.27, 37.78], [1.56, 5.34, 37.78], [-0.19, 9.72, 36.21], [0.16, 7.79, 36.21], [1.2, 7.27, 34.63], [2.96, 8.14, 34.64], [-0.18, 9.71, 33.08], [0.18, 7.79, 33.03], [1.19, 7.27, 31.38], [2.97, 8.12, 31.48], [-0.18, 9.79, 30.01], [0.08, 7.88, 29.91], [-2.79, 9.27, 46.93], [-2.66, 7.45, 47.17], [-4.37, 11.81, 45.67], [-4.05, 9.9, 45.62], [-2.98, 9.37, 44.02], [-1.23, 10.24, 44.05], [-4.39, 11.82, 42.48], [-4.04, 9.9, 42.48], [-2.99, 9.37, 40.91], [-1.24, 10.25, 40.91], [-5.79, 9.02, 39.35], [-4.04, 9.9, 39.35], [-2.99, 9.37, 37.78], [-2.64, 7.44, 37.78], [-4.39, 11.82, 36.21], [-4.04, 9.9, 36.21], [-2.99, 9.37, 34.64], [-1.24, 10.24, 34.64], [-4.39, 11.81, 33.12], [-4.04, 9.89, 33.06], [-2.96, 9.33, 31.5], [-1.27, 10.27, 31.54], [-4.17, 11.71, 30.2], [-4.04, 9.85, 29.94], [0.01, 4.36, 46.93], [0.14, 2.55, 47.17], [-1.57, 6.91, 45.67], [-1.25, 4.99, 45.62], [-0.18, 4.46, 44.02], [1.57, 5.34, 44.05], [-1.59, 6.92, 42.48], [-1.24, 4.99, 42.48], [-0.19, 4.47, 40.91], [1.56, 5.34, 40.91], [-2.99, 4.12, 39.35], [-1.24, 4.99, 39.35], [-0.19, 4.47, 37.78], [0.16, 2.54, 37.78], [-1.59, 6.92, 36.21], [-1.24, 4.99, 36.21], [-0.18, 4.47, 34.66], [1.57, 5.35, 34.63], [-1.57, 6.92, 33.07], [-1.23, 4.99, 33.08], [-0.15, 4.47, 31.53], [1.57, 5.34, 31.47], [-1.54, 6.86, 29.96], [-1.23, 4.96, 30.0], [-4.19, 6.46, 46.93], [-4.06, 4.65, 47.17], [-5.78, 9.01, 45.67], [-5.45, 7.1, 45.62], [-4.38, 6.56, 44.02], [-2.63, 7.44, 44.05], [-5.79, 9.02, 42.48], [-5.44, 7.09, 42.48], [-4.39, 6.57, 40.91], [-2.64, 7.44, 40.91], [-7.19, 6.22, 39.35], [-5.44, 7.09, 39.35], [-4.39, 6.57, 37.78], [-4.04, 4.64, 37.78], [-5.79, 9.02, 36.21], [-5.44, 7.09, 36.21], [-4.39, 6.58, 34.66], [-2.63, 7.44, 34.63], [-5.79, 9.03, 33.07], [-5.45, 7.1, 33.1], [-4.38, 6.59, 31.54], [-2.63, 7.42, 31.48], [-5.76, 8.96, 29.93], [-5.44, 7.05, 30.0], [-1.39, 1.56, 46.93], [2.94, 8.15, 47.17], [-2.97, 4.11, 45.67], [-2.65, 2.19, 45.62], [-1.58, 1.66, 44.02], [0.17, 2.53, 44.05], [-2.99, 4.12, 42.48], [-2.64, 2.19, 42.48], [-1.59, 1.66, 40.91], [0.16, 2.54, 40.91], [-0.19, 9.72, 39.35], [-2.64, 2.19, 39.35], [-1.59, 1.66, 37.78], [2.97, 8.14, 37.78], [-2.99, 4.12, 36.21], [-2.64, 2.19, 36.21], [-1.59, 1.66, 34.67], [0.16, 2.54, 34.66], [-2.97, 4.1, 33.16], [-2.63, 2.18, 33.12], [-1.6, 1.63, 31.52], [0.13, 2.55, 31.55], [-2.79, 3.99, 30.31], [-2.7, 2.19, 30.09], [-5.59, 3.66, 46.93], [-1.26, 10.25, 47.17], [-7.18, 6.21, 45.67], [-6.85, 4.29, 45.62], [-5.78, 3.76, 44.02], [-4.03, 4.64, 44.05], [-7.19, 6.22, 42.48], [-6.84, 4.29, 42.48], [-5.79, 3.77, 40.91], [-4.04, 4.64, 40.91], [-4.39, 11.82, 39.35], [-6.84, 4.29, 39.35], [-5.79, 3.77, 37.78], [-1.24, 10.25, 37.78], [-7.19, 6.22, 36.21], [-6.84, 4.29, 36.21], [-5.79, 3.76, 34.66], [-4.05, 4.65, 34.66], [-7.19, 6.22, 33.13], [-6.85, 4.29, 33.1], [-5.78, 3.76, 31.55], [-4.06, 4.67, 31.57], [-7.1, 6.18, 30.2], [-6.84, 4.34, 30.0]], "relaxed_positions_A": [[-2.1, 6.31, 6.59], [-4.2, 4.21, 6.64], [-4.2, 4.2, 9.41], [-2.1, 6.3, 9.37], [-2.1, 6.3, 12.52], [-4.2, 4.2, 12.52], [-4.2, 4.2, 15.49], [-2.1, 6.3, 15.49], [-2.1, 6.3, 18.47], [-4.2, 4.2, 18.47], [-4.2, 4.2, 21.44], [-2.1, 6.3, 21.44], [-2.15, 6.33, 24.31], [-4.24, 4.27, 24.42], [-4.87, 5.19, 28.38], [-2.49, 6.85, 27.79], [-2.1, 10.51, 6.59], [-4.2, 8.41, 6.64], [-4.2, 8.4, 9.41], [-2.1, 10.51, 9.37], [-2.1, 10.51, 12.52], [-4.2, 8.41, 12.52], [-4.2, 8.41, 15.49], [-2.1, 10.51, 15.49], [-2.1, 10.51, 18.47], [-4.2, 8.41, 18.47], [-4.2, 8.41, 21.44], [-2.1, 10.51, 21.44], [-1.97, 10.53, 24.31], [-4.23, 8.45, 24.3], [-3.5, 9.35, 27.61], [-1.06, 10.43, 27.94], [-6.3, 6.31, 6.59], [-8.4, 4.21, 6.64], [-4.2, 12.61, 9.41], [-6.3, 6.3, 9.37], [-6.3, 6.3, 12.52], [0.0, 0.0, 12.52], [0.0, 0.0, 15.49], [-6.3, 6.3, 15.49], [-6.3, 6.3, 18.47], [0.0, 0.0, 18.47], [0.0, 0.0, 21.44], [-6.3, 6.3, 21.44], [-6.28, 6.39, 24.35], [-4.16, 12.64, 24.3], [-8.44, 4.17, 27.01], [-7.03, 6.36, 27.43], [2.11, 6.31, 6.59], [0.01, 4.21, 6.64], [0.0, 4.2, 9.41], [2.11, 6.3, 9.37], [2.1, 6.3, 12.52], [0.0, 4.2, 12.52], [0.0, 4.2, 15.49], [2.1, 6.3, 15.49], [2.1, 6.3, 18.47], [0.0, 4.2, 18.47], [0.0, 4.2, 21.44], [2.1, 6.3, 21.44], [2.07, 6.18, 24.32], [-0.02, 4.29, 24.34], [-0.65, 4.39, 27.65], [1.83, 5.5, 27.92], [-2.1, 2.1, 6.59], [0.01, 8.41, 6.64], [0.0, 8.4, 9.41], [-2.1, 2.1, 9.37], [-2.1, 2.1, 12.52], [0.0, 8.41, 12.52], [0.0, 8.41, 15.49], [-2.1, 2.1, 15.49], [-2.1, 2.1, 18.47], [0.0, 8.41, 18.47], [0.0, 8.41, 21.44], [-2.1, 2.1, 21.44], [-2.18, 2.13, 24.43], [-0.05, 8.44, 24.26], [0.36, 8.02, 27.42], [-1.98, 1.6, 27.16], [1.43, 7.15, 46.92], [1.56, 5.33, 47.16], [-0.15, 9.7, 45.65], [0.17, 7.78, 45.61], [1.24, 7.25, 44.01], [2.99, 8.12, 44.04], [-0.17, 9.7, 42.47], [0.18, 7.78, 42.47], [1.23, 7.25, 40.9], [2.98, 8.13, 40.9], [-1.57, 6.9, 39.33], [0.18, 7.78, 39.33], [1.23, 7.25, 37.76], [1.58, 5.33, 37.76], [-0.17, 9.7, 36.2], [0.18, 7.78, 36.2], [1.22, 7.25, 34.61], [2.98, 8.12, 34.63], [-0.16, 9.7, 33.06], [0.2, 7.77, 33.02], [1.21, 7.26, 31.36], [2.99, 8.1, 31.46], [-0.16, 9.77, 29.99], [0.09, 7.87, 29.9], [-2.77, 9.25, 46.92], [-2.64, 7.43, 47.16], [-4.36, 11.8, 45.65], [-4.03, 9.88, 45.61], [-2.96, 9.35, 44.01], [-1.21, 10.22, 44.04], [-4.37, 11.81, 42.47], [-4.02, 9.88, 42.47], [-2.97, 9.35, 40.9], [-1.22, 10.23, 40.9], [-5.77, 9.0, 39.33], [-4.02, 9.88, 39.33], [-2.97, 9.35, 37.76], [-2.62, 7.43, 37.76], [-4.37, 11.81, 36.2], [-4.02, 9.88, 36.2], [-2.97, 9.35, 34.62], [-1.22, 10.23, 34.64], [-4.38, 11.79, 33.09], [-4.02, 9.87, 33.05], [-2.95, 9.32, 31.47], [-1.26, 10.25, 31.54], [-4.15, 11.69, 30.16], [-4.03, 9.83, 29.93], [0.03, 4.35, 46.92], [0.16, 2.53, 47.16], [-1.56, 6.89, 45.65], [-1.23, 4.98, 45.61], [-0.16, 4.45, 44.01], [1.59, 5.32, 44.04], [-1.57, 6.9, 42.47], [-1.22, 4.98, 42.47], [-0.17, 4.45, 40.9], [1.58, 5.33, 40.9], [-2.97, 4.1, 39.33], [-1.22, 4.98, 39.33], [-0.17, 4.45, 37.76], [0.18, 2.52, 37.76], [-1.57, 6.9, 36.2], [-1.22, 4.98, 36.2], [-0.16, 4.46, 34.64], [1.58, 5.33, 34.63], [-1.55, 6.9, 33.05], [-1.21, 4.97, 33.07], [-0.14, 4.46, 31.5], [1.59, 5.33, 31.46], [-1.52, 6.85, 29.94], [-1.21, 4.95, 29.98], [-4.17, 6.45, 46.92], [-4.04, 4.63, 47.16], [-5.76, 8.99, 45.65], [-5.43, 7.08, 45.61], [-4.36, 6.55, 44.01], [-2.61, 7.42, 44.04], [-5.77, 9.0, 42.47], [-5.42, 7.08, 42.47], [-4.37, 6.55, 40.9], [-2.62, 7.43, 40.9], [-7.18, 6.2, 39.33], [-5.42, 7.08, 39.33], [-4.37, 6.55, 37.76], [-4.02, 4.63, 37.76], [-5.77, 9.0, 36.2], [-5.42, 7.08, 36.2], [-4.37, 6.56, 34.64], [-2.61, 7.43, 34.62], [-5.78, 9.02, 33.05], [-5.43, 7.09, 33.09], [-4.37, 6.58, 31.53], [-2.62, 7.41, 31.48], [-5.74, 8.94, 29.92], [-5.43, 7.03, 30.0], [-1.37, 1.54, 46.92], [2.96, 8.13, 47.16], [-2.96, 4.09, 45.65], [-2.63, 2.18, 45.61], [-1.56, 1.64, 44.01], [0.19, 2.52, 44.04], [-2.97, 4.1, 42.47], [-2.62, 2.17, 42.47], [-1.57, 1.65, 40.9], [0.18, 2.52, 40.9], [-0.17, 9.7, 39.33], [-2.62, 2.17, 39.33], [-1.57, 1.65, 37.76], [2.98, 8.13, 37.76], [-2.97, 4.1, 36.2], [-2.62, 2.17, 36.2], [-1.57, 1.64, 34.64], [0.18, 2.53, 34.64], [-2.96, 4.08, 33.13], [-2.62, 2.16, 33.11], [-1.58, 1.62, 31.49], [0.15, 2.53, 31.52], [-2.79, 3.98, 30.27], [-2.68, 2.19, 30.09], [-5.57, 3.65, 46.92], [-1.24, 10.24, 47.16], [-7.16, 6.19, 45.65], [-6.83, 4.28, 45.61], [-5.76, 3.75, 44.01], [-4.01, 4.62, 44.04], [-7.18, 6.2, 42.47], [-6.82, 4.28, 42.47], [-5.77, 3.75, 40.9], [-4.02, 4.63, 40.9], [-4.37, 11.81, 39.33], [-6.82, 4.28, 39.33], [-5.77, 3.75, 37.76], [-1.22, 10.23, 37.76], [-7.18, 6.2, 36.2], [-6.82, 4.28, 36.2], [-5.78, 3.74, 34.64], [-4.03, 4.63, 34.65], [-7.17, 6.2, 33.09], [-6.84, 4.28, 33.1], [-5.77, 3.75, 31.54], [-4.04, 4.66, 31.56], [-7.12, 6.18, 30.09], [-6.81, 4.33, 30.0]], "largest_force_eV_per_A": 0.069}, "notes_on_the_results": {"warnings": ["Spin–orbit coupling may close or invert PbS's gap, so its edges may be out by a few tenths of an eV.", "The joined cell has rearranged, moving an atom of Pb in PbS by 1.6 Å, and another search could end elsewhere.", "The comparison with measurements had no search of the whole zone, and took every spin–orbit shift from r²SCAN, so it doesn't test how the edges of PbS are found here."]}, "run_times": ["structure search with the learned potential PET-MAD and D3 (224 atoms): 443 s on 16 vCPUs (AMD EPYC).", "r²SCAN+rVV10 potentials and edges of a bulk crystal in our DFT code, 2 runs (2 atoms): 5 to 6 s each on 16 vCPUs (AMD EPYC).", "HSE06 band edges of a bulk crystal in our DFT code, 2 runs (2 atoms): 4 to 8 s each on 16 vCPUs (AMD EPYC).", "r²SCAN+rVV10 relaxation of a slab in our DFT code, 3 runs (80 to 224 atoms): 26 to 811 s each on 16 vCPUs (AMD EPYC, Intel Xeon).", "r²SCAN+rVV10 single point of a slab in our DFT code, 3 runs (80 to 224 atoms): 14 to 336 s each on 16 vCPUs (AMD EPYC, Intel Xeon).", "HSE06 band edges of PbS, at listed points and over the zone, in our DFT code (2 atoms): 9 s on 16 vCPUs (AMD EPYC).", "HSE06 band edges of PbS over the zone, without and with spin–orbit coupling, each started from r²SCAN, in our DFT code (2 atoms): 54 s on 16 vCPUs (Intel Xeon).", "HSE06 band edges of GaN, at listed points and over the zone, in our DFT code (2 atoms): 10 s on 16 vCPUs (Intel Xeon)."]}